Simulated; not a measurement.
{"what": "One Ar atom of 25 eV hits Si(100)-(2×1), with one H on each dimer atom, along the normal, as an ion from a plasma would", "aimed_at": "point 2 of an evenly scattered sequence", "series": "Other records change one of the energy, the projectile, the angle, the aim and the surface.", "method": "Born–Oppenheimer dynamics on r²SCAN forces from plane-wave PAW DFT in VASP, at a cutoff of 400 eV, with the PAW files Si_GW, H_GW and Ar_GW, the Γ point, Gaussian smearing of 0.08 eV and no dipole correction. Our script moved the atoms by velocity Verlet, with a varying time step. The slab was relaxed in r²SCAN, to forces of 0.04 eV/Å, and starts at rest, with no thermal or zero-point motion. The Ar arrives as a neutral atom with 25 eV far from the surface, and stands for an ion that has been neutralised on its way in. The atoms at the slab's back are on weak springs, with friction and a mass of at least 16 daltons, so that they take up the shock as a deep solid would. Atoms over 6.1 Å to the side of the first contact have a weaker friction, which takes up what would have spread sideways, unless the projectile has touched them or they're off their sites. Spin-polarised states are tried as atoms come loose. They're also tried every 70 steps while a bond is broken. If a trial's state is lower, and the atom or group that gains the moment is loose, that gets the difference back as motion, having been pulled back by too high a state. Otherwise the difference is lost. Whatever comes clear of the slab is taken out of the cell, and its energy is corrected for the rest of its way by calculating it and the slab apart. The run ends 60 fs after the last atom had 1 eV or was on its way out, or at a limit of time or steps. It goes on for up to 510 fs after the hardest collision while a halogen, or a projectile heavier than He, is driven in and most of the energy is potential, since it may then rebound. This one first stopped at 420 fs, and was continued in case a displaced atom had been slow only at its turning point. If a bond has changed, an atom other than H is over 2 Å from its place, or the slab has gained or lost an atom, it's then relaxed with its back held, which is a sudden quench.", "surface": "The slab was cut from the bulk crystal, with 7 atomic layers and an H-capped back. The lowest 2 layers and their H are held. This is the flat monohydride, whereas a wafer that was last cleaned in HF is rougher and richer in H. For this impact it was repeated sideways, to 2 times the area and thickened by 2.7 Å of its crystal. The cell is Si₁₄₄H₄₈, over 236 Å², and 13.1 Å thick. Here only 64 atoms count as its back, and the rest are free.", "known_errors": "This is one trajectory, and no yield or mean. The first collision changes smoothly with the aim and the energy, but what leaves and what damage stays can change wholly with a shift of a few tenths of an Å, as a real surface's vibrations would bring. The surface is undamaged, where one under a plasma is soon disordered. The electrons stay in their ground state, so an ion's neutralisation energy and any heating of the electrons are left out. Along the part of its path that lies no more than 1 Å outside the slab, Lindhard and Scharff's formula puts the projectile's loss to them at 0.7 eV (3% of its energy), which is only a rough guide for so slow an atom. The usual cells' sizes and frictions were tested with the learned potential NEP89 and a ZBL repulsion, on 780 impacts of Ar at 25 to 75 eV on 13 surfaces, against cells of about 800 to 1,500 atoms, which for the amorphous ones were wider but no deeper. The projectile's fate was the same in 97%, and the energy that it kept differed by a mean 0.4% of the impact's. Where either cell lost an atom off its top, both lost as many in about 70%. The counts of broken bonds differed by 28% of their mean. This sort of impact hasn't been checked against measurements.", "depths": "Depths count down from the host's top, which is the highest atom of its own elements in the slab at rest, outside any loose molecule, and are negative above that. Bonds are judged by distance.", "first_atoms_near_the_line_of_flight_in_r²SCAN": [{"atom": "H", "depth_Å": -1.4, "off_the_line_by_Å": 0.35, "bonded_to": "1 Si", "its_shortest_bond_Å": 1.49, "Bader_charge_e": -0.62}, {"atom": "Si", "depth_Å": 0.0, "off_the_line_by_Å": 0.28, "bonded_to": "3 Si and 1 H", "its_shortest_bond_Å": 1.49, "Bader_charge_e": 0.69}, {"atom": "Si", "depth_Å": 1.21, "off_the_line_by_Å": 1.79, "bonded_to": "4 Si", "its_shortest_bond_Å": 2.35}, {"atom": "Si", "depth_Å": 4.03, "off_the_line_by_Å": 1.43, "bonded_to": "4 Si", "its_shortest_bond_Å": 2.33}], "outcome_in_r²SCAN": "The Ar is reflected, and keeps 0.80 eV (3.2% of its energy). Nothing else leaves within 544 fs. Once relaxed, atoms of the slab that have moved by over 1 Å: 2 Si and 2 H (the deepest began 4.0 Å beneath the host's top), of which 1 took a like atom's place. The furthest move is 9.32 Å. Bonds between its remaining atoms that are broken: 6 Si–Si and 1 Si–H. New ones: 8 Si–Si and 1 Si–H (1.51 to 2.67 Å).", "the_trajectory_in_r²SCAN": {"fs": 544, "steps": 397, "the_projectile's_greatest_depth_Å": -0.42, "its_closest_approaches_Å": {"H": 1.63, "Si": 1.61}, "falls_to_a_lower_electronic_state": ["0.06 eV at 59 fs", "0.01 eV at 487 fs"], "what_came_clear": [{"what": "Ar", "through": "the top", "clear_after_fs": 361, "kinetic_energy_far_away_eV": 0.8, "degrees_from_the_normal": 30, "turned_by_degrees": 150, "cost_of_the_rest_of_its_way_when_taken_out_eV": 0.02}], "greatest_kinetic_energy_of_one_of_the_slab's_atoms_eV": {"Si": {"in_the_trajectory": 13.46, "from_a_head-on_collision_of_two_free_atoms": 24.24}, "H": {"in_the_trajectory": 2.9, "from_a_head-on_collision_of_two_free_atoms": 2.4}}, "where_the_energy_is_at_the_end_eV": {"the_motion_of_all_that_left": 0.79, "the_motion_of_all_that_stayed": 3.79, "potential_energy": 12.32, "taken_up_by_friction": 7.98, "lost_in_changes_of_electronic_state": 0.08, "lost_by_the_total's_error": 0.04}, "some_steps": {"columns": ["fs", "the projectile's depth, Å", "its kinetic energy, eV", "its nearest atom, Å", "the slab's kinetic energy, eV", "the potential energy, eV"], "rows": [[1.2, -4.32, 25.0, "H 2.94", 0.0, 0.0], [7.1, -3.67, 24.86, "H 2.32", 0.0, 0.15], [13.1, -3.02, 23.81, "H 1.79", 0.09, 1.11], [19.6, -2.34, 20.01, "H 1.74", 2.01, 3.0], [26.0, -1.74, 16.64, "Si 1.90", 3.03, 5.33], [33.2, -1.18, 7.36, "Si 1.61", 6.92, 10.71], [34.7, -1.1, 5.42, "Si 1.63", 8.84, 10.73], [56.9, -0.62, 0.87, "H 2.47", 10.42, 13.7], [116.4, -0.42, 0.91, "H 2.98", 4.64, 19.16], [182.6, -0.68, 0.34, "H 2.55", 5.78, 17.26], [291.3, -2.28, 0.8, "H 2.87", 5.55, 14.93], [353.5, -3.35, 0.81, "H 3.27", 5.69, 13.6], [394.8, null, null, null, 5.47, 13.12], [518.5, null, null, null, 3.87, 12.61]]}}, "the_hardest_collision": {"about": "The step with the greatest force on the projectile, before anything had left. Its potential energy counts from the slab at rest and the projectile far away, and is a single point in each method on r²SCAN's structures. ", "fs": 33.2, "depth_Å": -1.18, "nearest_atom": "Si", "distance_Å": 1.61, "r²SCAN_force_eV_per_Å": 26.5, "the_projectile's_kinetic_energy_eV": 7.36, "potential_energy_eV": {"r²SCAN": 10.71, "r²SCAN+rVV10": 10.55, "PBEsol": 9.95, "RPBE": 11.08}, "the_methods'_spread": "1.13 eV, which is 5% of the impact's energy"}, "afterwards": {"about": "The slab was relaxed in r²SCAN to forces of 0.06 eV/Å, which can leave a few tenths of an eV of strain. The lasting energy is that of this slab, and of each atom or group that was taken out, relaxed and at rest, over the untouched slab's and the free projectile's. The other methods' are single points on r²SCAN's structures. One k-point couples the damage to its periodic images, so each method's value includes +0.53 eV, by which a shifted 2×2 mesh changes r²SCAN's on the same structures.", "lasting_energy_eV (negative is downhill)": {"r²SCAN": 7.97, "r²SCAN+rVV10": 7.88, "PBEsol": 6.77, "RPBE": 7.25}, "methods_on_its_sign": "they agree", "starting_places_with_no_like_atom_within_1_Å": "1 Si and 2 H", "the_furthest_moves_of_over_1_Å": ["H from 0.09 -0.34 1.40 to 4.95 -5.13 -4.96", "Si from -0.28 0.03 0.00 to -1.01 0.87 -3.96", "Si from -1.13 0.88 -4.03 to -1.48 3.12 -4.24", "H from -2.36 2.11 1.39 to -3.24 3.04 0.88"]}, "starting_structure": {"about": "36 atoms at and beneath the first contact, relaxed in r²SCAN. All places are in Cartesian Å, with x and y from the aim, and z from the host's top. The line of flight crosses x = y = 0 at z = 3.39.", "cell": [[10.872, 10.872, 0.0], [-10.872, 10.872, 0.0], [0.0, 0.0, 27.1]], "r²SCAN_gap_on_these_k-points_eV": 1.33, "atoms": ["H 0.09 -0.34 1.40", "H -2.36 2.11 1.39", "H 2.81 2.38 1.40", "H -2.62 -3.06 1.40", "H 3.08 -3.32 1.39", "H 0.36 4.83 1.39", "H -5.08 -0.61 1.39", "H 5.79 -0.61 1.39", "Si -0.28 0.03 0.00", "Si 2.44 2.75 0.00", "Si -3.00 -2.68 0.00", "Si -1.98 1.74 -0.01", "Si 0.73 4.45 -0.01", "Si -4.70 -0.98 -0.01", "Si 3.45 -3.70 -0.01", "Si 1.51 0.96 -1.21", "Si -1.21 -1.76 -1.21", "Si 4.23 3.68 -1.21", "Si -3.93 -4.48 -1.21", "Si -1.05 3.52 -1.22", "Si -3.77 0.81 -1.22", "Si 4.38 -1.91 -1.22", "Si 1.66 -4.63 -1.22", "Si 2.94 -0.47 -2.45", "Si 0.22 -3.19 -2.45", "Si -2.49 4.96 -2.45", "Si -5.21 2.24 -2.45", "Si 0.23 2.24 -2.71", "Si -2.49 -0.48 -2.71", "Si 1.59 -1.84 -3.84", "Si 4.30 0.88 -3.84", "Si -1.13 -4.55 -3.84", "Si -1.13 0.88 -4.03", "Si 1.59 3.60 -4.03", "Si -3.84 -1.84 -4.03", "Si 0.26 -0.51 -5.30"]}, "run_times": ["r²SCAN relaxation in VASP (192 atoms): 1,666 s on 32 vCPUs (AMD EPYC).", "single points of a free atom or molecule in VASP, in several spin states (r²SCAN) (1 atoms): 32 s on 16 vCPUs (AMD EPYC).", "a leg of a r²SCAN trajectory in VASP, 8 runs (193 atoms): 1,088 to 7,481 s each on 32 vCPUs (AMD EPYC, Intel Xeon).", "r²SCAN relaxation in VASP, after an impact, 2 runs (192 atoms): 2,968 to 8,992 s each on 32 vCPUs (AMD EPYC).", "single points in VASP (r²SCAN, r²SCAN+rVV10, PBEsol, RPBE), 3 runs (192 to 193 atoms): 317 to 364 s each on 32 vCPUs (AMD EPYC, Intel Xeon).", "single points of a free atom or molecule in VASP, in several spin states (r²SCAN, r²SCAN+rVV10, PBEsol, RPBE) (1 atoms): 54 s on 16 vCPUs (AMD EPYC).", "single point in VASP (r²SCAN), 2 runs (192 atoms): 438 to 576 s each on 32 vCPUs (Intel Xeon).", "r²SCAN single point in VASP, with Bader's charges by critic2 (192 atoms): 299 s on 32 vCPUs (Intel Xeon)."]}